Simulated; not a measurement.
{"formula": "YNi2In3", "space_group": "Cmcm", "property": "Bader charges", "method": {"name": "r²SCAN, with Bader's analysis of the density", "program": "our DFT code", "known_error": "In our tests on over 100 crystals, our DFT code's and VASP's mean charges of an element differed by 0.01 e in the median, and by about 0.3 e at most, in perchlorates, where our DFT code's match a calculation with all the electrons."}, "notes": ["Sites are numbered by element in the order of the structure's list, and are given only where an element's atoms differ by 0.05 e or more.", "A Bader charge is not an oxidation state: in a salt it's usually smaller, and in an alloy it also counts how the atoms share the space.", "Our own script averages the atoms' charges, and gives any maximum of the density on a bond between two like atoms of a non-metal or metalloid to those atoms.", "Electrons between the atoms, as in an electride, count as an atom's unless the density has a maximum there."], "caution": "The crystal's structure or ground state is in some doubt; see the notes after the results.", "values": {"mean_charges_e": {"Y": 1.54, "Ni": -0.67, "In": -0.07}, "charges_of_unlike_sites_e": {"In1": 0.03, "In2": -0.11}, "mean_basin_volumes_Å3": {"Y": 16.8, "Ni": 16.1, "In": 21.9}}, "structure": {"cell": {"a": 9.384, "b": 8.698, "c": 5.622}, "sites": [["Y", "4c", 0, 0.1054, 0.25], ["Ni", "8e", 0.2634, 0, 0], ["In", "4c", 0, 0.468, 0.25], ["In", "8g", 0.1709, 0.767, 0.25]], "relaxed_in": "r²SCAN", "starting_structure": "a guess, made by putting other elements into a known structure and scaling its cell"}, "ground_state": {"method": "r²SCAN", "program": "our DFT code", "energy_above_hull_meV_per_atom": 92, "magnetic_order": "none"}, "notes_on_the_results": {"notes": ["The remaining notes are on the crystal's structure and ground state.", "The crystal's relaxation moved far from the starting structure.", "Another structure of this formula, one built by analogy with a form of YNi₂Al₃, in space group P6/mmm, lies 8 meV per atom below the crystal."]}, "run_times": {"this_property": ["Our DFT code, r²SCAN single point with Bader charges (12 atoms, 384 k-points): 84 s on 4 vCPUs (Intel Xeon)."]}}